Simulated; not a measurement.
{"property": "segregation of a dopant, solute or vacancy to a planar fault", "host": "Au", "host_structure": "fcc", "fault": "intrinsic stacking fault on (1 1 1)", "guest": "interstitial B", "series": ["Interstitials at the intrinsic stacking fault on (1 1 1) in fcc Au"], "definition": "A segregation energy is that of the cell with the guest at a site, less that with it at the reference, 11.9 Å from the fault's middle. A negative one means that the fault binds the guest.", "method": "r²SCAN in VASP 6.6.1, with plane waves and PAW, in a fixed periodic cell of 132 sites, in which the faults lie 26 Å apart and the guest 10.1 Å from its images. The learned potential PET-MAD, which knows no charge, relaxed 11 starts, in the empty spheres near the fault and far from it. r²SCAN relaxed every atom from 6 starts, among them the potential's lowest forms, with no shake to break a start's symmetry. It took the PAW files Au and B, and our own optimiser moved the atoms. Any Bader charges are critic2's, on VASP's grid, and any moments are within the PAW spheres. The plane waves had a cutoff of 400 eV, with Gaussian smearing of 0.2 eV, and energies are taken to zero width. It was relaxed on 4×4×1 k-points, and its energy is on 6×6×2. Each final structure was run with and without spin, on the coarser mesh, and the lower state kept. PBEsol and RPBE repeated the main sites as single points on r²SCAN's structures, at 400 and 400 eV. The structures were scaled by 0.989 for PBEsol and 1.017 for RPBE, which brings the pure host to that functional's own volume. There is no spin–orbit coupling, and no vibration or temperature. Neighbours are listed out to 3.56 Å, or to 1.22 times the nearest one's distance if that is more. The clean fault's and the perfect crystal's values are from smaller cells, with their own meshes and cutoffs.", "known_errors": "These segregation energies haven't been checked against measurements. Wider or longer cells, or denser k-meshes, moved the energies of ten substitutional solutes in nonmagnetic elemental metals by 0.005 eV (5%) on average, and at most by 0.02. Larger cells weren't tried in compounds. A search with three times the starts and no symmetry changed one of 13 cases drawn at random, none of them an interstitial, by over 0.01 eV. That was Ni in TiN, by 0.06, which can leave its site in several directions. A metal's expansion is an estimate, corrected by the finer mesh's stress and a guessed stiffness, and can differ by 0.05 Å from its relaxed structure's. Any checks and tests that are quoted were made in another program, our DFT code, on like cells. On six nonmagnetic solutes in metals, the two programs' segregation energies differed on average by 0.005 eV (6%) in r²SCAN, and 0.006 (9%) in PBEsol and RPBE.", "segregation_energy_on_the_lowest_site_found_in_the_fault's_own_layers_eV": {"r2SCAN": -0.346, "PBEsol": -0.367, "RPBE": -0.278}, "agreement": "The methods agree on the sign. They span 0.089, or 27% of their mean size.", "sites": [{"height_ang": 0.0, "segregation_energy_eV": {"r2SCAN": -0.346, "PBEsol": -0.367, "RPBE": -0.278}, "r2SCAN": {"neighbours_ang": "6 Au at 2.184", "bader_charge_e": 0.4, "segregation_on_the_coarser_mesh_eV": -0.392}}, {"height_ang": 1.16, "segregation_energy_eV": {"r2SCAN": 0.226}, "r2SCAN": {"neighbours_ang": "3 Au at 2.070, 1 Au at 2.257, 1 Au at 2.287, 3 Au at 3.246", "bader_charge_e": 0.6, "segregation_on_the_coarser_mesh_eV": 0.254}}, {"height_ang": 2.34, "segregation_energy_eV": {"r2SCAN": -0.184}, "r2SCAN": {"neighbours_ang": "3 Au at 2.170, 3 Au at 2.189", "bader_charge_e": 0.4, "segregation_on_the_coarser_mesh_eV": -0.2}}, {"height_ang": 4.78, "segregation_energy_eV": {"r2SCAN": -0.018}, "r2SCAN": {"neighbours_ang": "3 Au at 2.172, 3 Au at 2.178", "bader_charge_e": 0.5, "segregation_on_the_coarser_mesh_eV": -0.027}}, {"height_ang": 11.93, "role": "the reference", "stands_at_eV": 0.0, "r2SCAN": {"neighbours_ang": "6 Au at 2.173", "bader_charge_e": 0.5}}, {"height_ang": -12.47, "segregation_energy_eV": {"r2SCAN": 0.48}, "r2SCAN": {"neighbours_ang": "1 Au at 2.047, 3 Au at 2.064, 1 Au at 3.367, 2 Au at 3.379, 1 Au at 3.390, 1 Au at 3.395, 1 Au at 3.402, 1 Au at 3.411, 1 Au at 3.416, 1 Au at 3.421, 3 Au at 3.520", "bader_charge_e": 0.8, "segregation_on_the_coarser_mesh_eV": 0.507}}], "relaxation_volume_at_the_reference_from_the_cell's_pressure_r2SCAN_ang3": 10.9, "clean_fault_r2SCAN": {"energy_mJ_per_m2": 30.9, "expansion_along_the_normal_ang": 0.04, "volume_for_each_site_ang3": 17.6}, "perfect_crystal_r2SCAN": {"space_group": "Fm-3m (225)", "unstrained_cell_to_which_the_indices_refer": {"a_ang": 4.127, "b_ang": 4.127, "c_ang": 4.127, "alpha": 90.0, "beta": 90.0, "gamma": 90.0}, "bulk_modulus_at_fixed_shape_and_sites_GPa": 155}, "structures_r2SCAN": {"about": "The atoms are those nearest the guest, in Å from it, with z along the fault's normal.", "cell_ang": [[8.754, -5.054, 0.0], [0.0, 10.108, 0.0], [0.0, 0.0, 26.255]], "at_a_height_of_0.0_ang": ["B 0.000 0.000 0.000", "Au 1.536 0.887 -1.273", "Au -1.536 -0.887 1.273", "Au 0.000 -1.774 -1.273", "Au 1.536 -0.887 1.273", "Au -1.536 0.887 -1.273", "Au 0.000 1.774 1.273", "Au 2.930 1.692 1.227", "Au -2.930 -1.692 -1.227", "Au 0.000 -3.384 1.227", "Au 2.930 -1.692 -1.227", "Au -2.930 1.692 1.227", "Au 0.000 3.384 -1.227", "Au 1.460 0.843 3.638", "Au -1.460 -0.843 -3.638", "Au 1.460 -0.843 -3.638", "Au 0.000 -1.686 3.638", "Au 0.000 1.686 -3.638", "Au -1.460 0.843 3.638", "Au 1.466 -4.234 -1.212", "Au 2.934 -3.386 1.212", "Au -2.934 3.386 -1.212", "Au -1.466 4.234 1.212", "Au 2.942 1.699 -3.625", "Au -2.942 -1.699 3.625", "Au 0.000 -3.397 -3.625", "Au 2.942 -1.699 3.625", "Au -2.942 1.699 -3.625", "Au 0.000 3.397 3.625"], "at_the_reference": ["B 0.000 0.000 0.000", "Au -1.529 -0.883 -1.267", "Au 0.000 1.766 -1.267", "Au 1.529 -0.883 -1.267", "Au -1.527 0.881 1.273", "Au 0.000 -1.763 1.273", "Au 1.527 0.881 1.273", "Au 2.930 1.692 -1.207", "Au 0.000 -3.383 -1.207", "Au -2.930 1.692 -1.207", "Au -2.932 -1.693 1.212", "Au 2.932 -1.693 1.212", "Au 0.000 3.386 1.212", "Au 0.000 0.000 -3.631", "Au 0.000 0.000 3.639", "Au -2.930 3.383 1.209", "Au -1.465 4.231 -1.203", "Au 1.465 -4.229 1.209", "Au 2.932 -3.384 -1.203", "Au 1.470 2.539 -3.617", "Au 2.934 0.004 -3.617", "Au -1.464 -2.543 -3.617", "Au 1.464 -2.543 -3.617", "Au -2.934 0.004 -3.617", "Au -1.470 2.539 -3.617", "Au 1.464 2.543 3.622", "Au 2.934 -0.004 3.622", "Au -1.470 -2.539 3.622", "Au 1.470 -2.539 3.622", "Au -2.934 -0.004 3.622"]}, "run_times": ["r²SCAN relaxation of the perfect crystal, in VASP (1 atoms): 424 s on 16 vCPUs (AMD EPYC).", "r²SCAN relaxation of a fault, with single points of it and of the perfect crystal, in VASP (11 atoms): 1,993 s on 32 vCPUs (AMD EPYC).", "a search of a guest's sites and forms on the learned potential PET-MAD (132 atoms): 49 s on 16 vCPUs (AMD EPYC).", "r²SCAN runs of the wide cell without a guest, in VASP, 2 runs (132 atoms): 6,410 to 7,513 s each on 32 vCPUs (AMD EPYC).", "r²SCAN relaxation and single point of a guest at one site, in VASP, 6 runs (133 atoms): 6,465 to 28,961 s each on 32 vCPUs (AMD EPYC).", "PBEsol search for the perfect crystal's volume, in VASP (1 atoms): 59 s on 16 vCPUs (Intel Xeon).", "PBEsol single points on r²SCAN's structures, in VASP, 2 runs (133 atoms): 4,348 to 7,665 s each on 32 vCPUs (AMD EPYC).", "RPBE search for the perfect crystal's volume, in VASP (1 atoms): 77 s on 16 vCPUs (Intel Xeon).", "RPBE single points on r²SCAN's structures, in VASP, 2 runs (133 atoms): 5,915 to 6,673 s each on 32 vCPUs (AMD EPYC)."]}